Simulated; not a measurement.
{"property": "binding of a point defect to a dislocation", "host": "Nb", "host_structure": "bcc", "dislocation": "1/2⟨111⟩ screw dislocation", "burgers_vector": "1/2⟨111⟩, 2.83 Å long", "line": "⟨111⟩", "defect": "Ir in place of Nb", "series": ["Substitutes for Nb, and its vacancy, at the 1/2⟨111⟩ screw dislocation in Nb, by defect", "Ir in place of Nb at the dislocations of Nb, by dislocation", "Substitutional Ir at the 1/2⟨111⟩ screw dislocation in bcc elements, by host"], "definition": "The defect's energy in the perfect crystal less that at its best place found at the core, each over the same cell without it, so that a positive value means attraction. The defect is defined by the atoms added and removed, and may take any shape.", "cell": "A periodic cell of 405 atoms, 8.5 Å long along the line, has two straight dislocations of opposite sign. Each lies 20 Å from the nearest other, and the cell was strained to cancel its mean normal stresses across the line, which leaves shear stresses of up to 0.1 GPa. One dislocation takes the defect.", "method": "Plane-wave PAW DFT in our DFT code, at 0 K, with no vibrations or spin–orbit coupling. Every run has a cutoff of 330 eV (the middle of its fade, and below the program's default for many elements) and Gaussian smearing of 0.25 eV. PBEsol relaxed the structures, at its own lattice. The values in r²SCAN and RPBE are single points on those, scaled to each one's own volume. Each supercell's energy follows our DFT code's search for lower electronic states, magnetic ones included. The reference is a perfect supercell of 216 atoms with the same length along the line. Forces are under 0.02 eV/Å, with the atoms over 11 Å across the line from the defect held, on a 1×1×2 k-mesh that is shifted by a quarter step. Half-shifted meshes of 2×2×7 and 3×3×7 in the two cells, run from the same moments with no new search, change PBEsol's binding by +0.03 eV, which is added to each method's value. They also decide between places within 0.08 eV.", "search": "At the core the learned potential PET-MAD made 31 relaxations, from unlike sites and from random leaps. DFT relaxed 5 structures: the lowest of those and some sites picked for their strain or bonding. The perfect crystal was searched likewise, with 1 in DFT.", "known_errors": "This kind of calculation narrowly missed its check against measurements. r²SCAN gave 9 of 13 bindings within a factor of 1.5 (median error 18%), while H in Al, N in Fe, O in Ta and Ag in Al were 36 to 70% too weak. Differences between like cases had 13 of 16 signs right, but a median error of 53%, where 50% was allowed. That covers only the hosts Al, Fe, Ni, Cu, Ag, Ta and W. In a test with embedded-atom potentials, this cell bound a vacancy 1% more strongly in W and 7% more strongly in Fe than a cell over twice as wide. In 5 DFT repeats, a line at least half as long again changed the binding by 0.015 eV (3%) on average. In 11 random cases, a search twice as wide and from another seed changed none by over 0.03 eV (3%). On nine bindings in Al, Cu, Mo and W, eight of them in smaller cells, r²SCAN in VASP differed by 0.012 eV (2%) on average, and by at most 0.035 eV (9%). On 27 in Al, Nb and Ta it differed by 0.029 eV (4%) on average, and most for Fe, whose moments differed too: by 0.12 eV (14%) in Ta, and by 0.23 eV in Nb, where our DFT code found no binding. In 58 tests of r²SCAN, PBEsol and RPBE on small cells, these settings gave forces within 0.5% of those at 600 eV with the default cores.", "doubts": ["Some of these results are doubtful; see the notes after them."], "binding_energy_eV": {"PBEsol": -0.09, "r²SCAN": -0.07, "RPBE": -0.06}, "agreement": "All find repulsion. They span 0.03 eV, or 41% of their mean size.", "by_place": {"about": "PBEsol's binding at each unlike place that it relaxed, on the relaxations' mesh, plus the finer meshes' change of the best place's binding. So the other rows can be 0.1 eV off.", "columns": ["x from the core's middle (Å)", "y", "the clean site's volume (% over the crystal's)", "nearest atoms", "binding (eV)"], "rows": [[1.5, 8.8, -0.6, "14 Nb at 2.73–3.31 Å", -0.09], [9.7, -9.7, 0.1, "14 Nb at 2.78–3.27 Å", 0.0, "between the dislocations"], [-5.3, -2.9, 0.3, "14 Nb at 2.75–3.34 Å", -0.18], [-2.6, 1.8, 0.8, "12 Nb at 2.69–3.24 Å", -0.38], [-1.2, -0.6, 2.8, "12 Nb at 2.69–3.34 Å", -0.45]]}, "structures_in_PBEsol": {"about": "Of the main states. Atoms are given in Å from the guest, with z along the line, and at the core y normal to {110}. The crystal's nearest neighbours are 2.83 Å apart. A Löwdin charge depends on its basis, and suits only a comparison of the two places.", "clean_core": {"atoms_unlike_the_crystal's_by_common_neighbour_analysis_in_2.83_ang_of_line": {"other": 3}}, "at_the_core": {"ang_from_the_core's_middle": 8.9, "clean_site's_Voronoi_volume_percent_over_the_crystal's": -0.6, "nearest_atoms": "14 Nb at 2.73–3.31 Å", "ang_off_its_site": 0.0, "host_atoms_that_moved_over_0.3_bonds": 0, "Lowdin_charge_e": 0.27, "moment_added_to_the_cell_muB": 0.0, "atoms": ["Ir 0.00 0.00 0.00", "Nb 2.61 -0.01 0.81", "Nb -2.61 0.00 -0.79", "Nb -0.01 0.00 -2.80", "Nb 0.00 0.00 2.80", "Nb 1.29 2.31 -1.00", "Nb -1.29 2.31 1.00", "Nb -1.29 -2.30 1.01", "Nb 1.29 -2.32 -1.02", "Nb -1.31 -2.31 -1.80", "Nb 1.30 -2.33 1.79", "Nb 1.30 2.32 1.81", "Nb -1.31 2.32 -1.81", "Nb 2.61 -0.01 -2.01", "Nb -2.61 0.00 2.03"]}, "in_the_perfect_crystal": {"nearest_atoms": "14 Nb at 2.80–3.25 Å", "ang_off_its_site": 0.0, "host_atoms_that_moved_over_0.3_bonds": 0, "Lowdin_charge_e": 0.27, "moment_added_to_the_cell_muB": 0.0, "atoms": ["Ir 0.00 0.00 0.00", "Nb 0.00 0.00 -2.80", "Nb -1.32 -2.28 0.94", "Nb 0.00 0.00 2.80", "Nb 1.32 2.28 -0.94", "Nb -2.64 0.00 -0.94", "Nb 2.64 0.00 0.94", "Nb 1.32 -2.28 -0.94", "Nb -1.32 2.29 0.94", "Nb -1.33 -2.30 -1.88", "Nb 1.33 2.30 1.88", "Nb 1.33 -2.30 1.88", "Nb -1.33 2.30 -1.88", "Nb -2.65 0.00 1.88", "Nb 2.65 0.00 -1.88"]}}, "notes_on_the_results": {"doubts": ["The defect is hardly bound or is repelled, so the value is only that of the best place tried, 9 Å from the core's middle, and would tend to zero farther out."]}, "run_times": ["PBEsol relaxation of the host alone in the dipole's cell, with a search for lower electronic states, in our DFT code (405 atoms): 86 s on one H200.", "a search of a defect's sites and shapes, with the learned potential PET-MAD, 2 runs (216 to 405 atoms): 50 to 82 s each on 16 vCPUs (Intel Xeon).", "PBEsol relaxation of the defect in the dipole's cell, with a search for lower electronic states, in our DFT code, 5 runs (405 atoms): 80 to 84 s each on one H100.", "PBEsol single point of the host alone in the dipole's cell, on a finer mesh, in our DFT code (405 atoms): 27 s on one H200.", "PBEsol single point of the defect in the dipole's cell, on a finer mesh, in our DFT code (405 atoms): 30 s on one H100.", "r²SCAN single point of the defect in the dipole's cell, with a search for lower electronic states, in our DFT code (405 atoms): 126 s on one H100.", "r²SCAN single point of the host alone in the dipole's cell, with a search for lower electronic states, in our DFT code (405 atoms): 124 s on one H100.", "RPBE single point of the defect in the dipole's cell, with a search for lower electronic states, in our DFT code (405 atoms): 73 s on one H100.", "RPBE single point of the host alone in the dipole's cell, with a search for lower electronic states, in our DFT code (405 atoms): 76 s on one H200.", "PBEsol relaxation of the host alone in the perfect supercell, with a search for lower electronic states, in our DFT code (216 atoms): 707 s on 16 vCPUs (AMD EPYC).", "PBEsol relaxation of the defect in the perfect supercell, with a search for lower electronic states, in our DFT code (216 atoms): 29 s on one H100.", "PBEsol single point of the host alone in the perfect supercell, on a finer mesh, in our DFT code (216 atoms): 22 s on one H200.", "PBEsol single point of the defect in the perfect supercell, on a finer mesh, in our DFT code (216 atoms): 20 s on one H100.", "r²SCAN single point of the defect in the perfect supercell, with a search for lower electronic states, in our DFT code (216 atoms): 42 s on one H100.", "r²SCAN single point of the host alone in the perfect supercell, with a search for lower electronic states, in our DFT code (216 atoms): 1,597 s on 16 vCPUs (AMD EPYC).", "RPBE single point of the defect in the perfect supercell, with a search for lower electronic states, in our DFT code (216 atoms): 26 s on one H100.", "RPBE single point of the host alone in the perfect supercell, with a search for lower electronic states, in our DFT code (216 atoms): 891 s on 16 vCPUs (AMD EPYC)."]}